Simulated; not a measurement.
{"series": "The 180° wall on (010), with the tetragonal pattern kept and the polar layers in register, moving so that each oxygen stays within its own tetrahedron of cations, in HfO₂ alloyed with Y and Nb in the ratio 1:1, in arrangement 1", "what_changes": "the share of its Hf that is replaced", "about": "These values are gathered from the members' own records, and the series may have further members that aren't given here. A pair of members is compared in the methods that have both. The methods disagree on it if two put it in opposite orders, each by more than any stated margin, and it's otherwise too close to tell if one is within that margin. Signs are counted likewise. A percentage is null where the mean size is within the margin. Agreement between methods doesn't show that they're right.", "quantities": [{"quantity": "the wall's energy, in mJ/m²", "methods_and_checks": ["Plane-wave PAW DFT at 0 K in the DFT code. The structures are r²SCAN+rVV10's, and the other methods are single points on those, scaled to their own lattices. No directly measured wall energy was found to check these against."], "members": [{"member": "5.6%", "r²SCAN+rVV10": 454.0, "r²SCAN": 413.0, "PBEsol": 424.0, "LDA": 480.0, "HSE06": 395.0}, {"member": "8.3%", "note": "As those two cells relaxed, 2 of their 36 rows moved by over a third of a reversal, so the walls aren't all flat.", "r²SCAN+rVV10": 385.0, "r²SCAN": 344.0, "PBEsol": 356.0, "LDA": 412.0, "HSE06": 317.0}, {"member": "11.1%", "r²SCAN+rVV10": 355.0, "r²SCAN": 313.0, "PBEsol": 330.0, "LDA": 392.0, "HSE06": 289.0}, {"member": "16.7%", "r²SCAN+rVV10": 366.0, "r²SCAN": 325.0, "PBEsol": 339.0, "LDA": 398.0, "HSE06": 302.0}], "agreement": {"margin": 10.0, "all methods": {"on_each_member's_sign": {"agree": 4, "disagree": 0}, "on_each_pair's_order": {"agree": 5, "disagree": 0, "too_close_to_tell": 1}}, "r²SCAN against r²SCAN+rVV10": {"on_each_member's_sign": {"agree": 4, "disagree": 0}, "on_each_pair's_order": {"agree": 6, "disagree": 0}, "mean_difference": -41.2, "mean_absolute_difference_as_percent_of_the_mean_size": 10.6, "mean_absolute_difference_in_changes_between_members_as_percent_of_their_mean_size": 0.9}, "PBEsol against r²SCAN+rVV10": {"on_each_member's_sign": {"agree": 4, "disagree": 0}, "on_each_pair's_order": {"agree": 5, "disagree": 0, "too_close_to_tell": 1}, "mean_difference": -27.8, "mean_absolute_difference_as_percent_of_the_mean_size": 7.1, "mean_absolute_difference_in_changes_between_members_as_percent_of_their_mean_size": 5.4}, "LDA against r²SCAN+rVV10": {"on_each_member's_sign": {"agree": 4, "disagree": 0}, "on_each_pair's_order": {"agree": 5, "disagree": 0, "too_close_to_tell": 1}, "mean_difference": 30.5, "mean_absolute_difference_as_percent_of_the_mean_size": 7.8, "mean_absolute_difference_in_changes_between_members_as_percent_of_their_mean_size": 12.0}, "HSE06 against r²SCAN+rVV10": {"on_each_member's_sign": {"agree": 4, "disagree": 0}, "on_each_pair's_order": {"agree": 6, "disagree": 0}, "mean_difference": -64.2, "mean_absolute_difference_as_percent_of_the_mean_size": 16.5, "mean_absolute_difference_in_changes_between_members_as_percent_of_their_mean_size": 9.2}}}, {"quantity": "the mean barrier to one step of the wall, in mJ/m²", "methods_and_checks": ["Plane-wave PAW DFT at 0 K in the DFT code. The structures are r²SCAN+rVV10's, and the other methods are single points on those, scaled to their own lattices. These barriers are for a periodic cell, and none has been checked against a measurement. In AlN eight defects' effects on one changed by 100% of their mean size, on average, in a cell of twice the area."], "members": [{"member": "5.6%", "note": "The three steps happen to pass no Nb.", "r²SCAN+rVV10": 74.0}, {"member": "8.3%", "note": "As those two cells relaxed, 2 of their 36 rows moved by over a third of a reversal, so the walls aren't all flat.", "r²SCAN+rVV10": 90.0, "r²SCAN": 83.0, "PBEsol": 86.0, "HSE06": 80.0}, {"member": "11.1%", "note": "Band 3 passes a form that lies at least 80 meV below both its ends (45% of its height), which the values leave out.", "r²SCAN+rVV10": 87.0}, {"member": "16.7%", "note": "Band 1 passes a form that lies at least 87 meV below both its ends (53% of its height), which the values leave out.", "r²SCAN+rVV10": 92.0}]}]}